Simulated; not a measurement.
{"series": "Adsorption of the hydrides of C, N, O and F on hydroxylated β-Ga₂O₃(010), with 5.8 terminal OH and 5.8 bridging OH per nm², beyond DFT", "what_changes": "the element", "about": "These values are gathered from the members' own records, and the series may have further members that aren't given here. A pair of members is compared in the methods that have both. The methods disagree on it if two put it in opposite orders, each by more than any stated margin, and it's otherwise too close to tell if one is within that margin. Signs are counted likewise. A percentage is null where the mean size is within the margin. Agreement between methods doesn't show that they're right.", "quantities": [{"quantity": "adsorption energy, in eV", "methods_and_checks": ["Plane-wave PAW DFT, with one adsorbate in a periodic slab's cell. A learned potential proposed the poses, r²SCAN+rVV10 relaxed the best, and the other functionals took its lowest structure, which they relaxed again on metals and left as it was elsewhere, so another form may be lower in them. Each value is for the lowest structure found in which the adsorbate stays whole, counted from the clean slab and the free adsorbate, and is negative for binding. A member that reacted in every start, or in effect in its lowest structure, is missing. Reactions weren't searched for and no barrier was calculated, so a member with no remark on a lower product may be only metastable too. Members can also differ in their cell, as each one's coverage shows, and unlike surfaces in their slab's thickness and in how fully they're ended. The methods beyond DFT are single points on r²SCAN+rVV10's structures. The RPA takes the whole slab and PBEsol's orbitals, and rSE adds renormalised single excitations. A CCSD(T)-corrected value is RPA+rSE's on the slab, or failing that r²SCAN+rVV10's, plus CCSD(T)'s difference from it on a capped cluster."], "members": [{"member": "NH3", "note": "0.7 per nm²; N bonded to the surface's Ga at 2.10 Å, hydrogen-bonded; counted from a metastable form of the clean slab; in r²SCAN+rVV10 its class is unchecked against measurements; in RPA+rSE its class is unchecked against measurements", "RPA+rSE": -1.17, "RPA": -1.01, "r²SCAN+rVV10": -1.2, "rev-vdW-DF2": -1.04, "RPBE-D3": -1.03, "HSE06-D3": -1.09, "ωB97M-V": -1.14}, {"member": "H2O", "note": "0.7 per nm²; O bonded to the surface's Ga at 2.07 Å, hydrogen-bonded; counted from a metastable form of the clean slab; in r²SCAN+rVV10 its class is unchecked against measurements; in RPA+rSE its class is unchecked against measurements", "RPA+rSE": -0.93, "RPA": -0.73, "r²SCAN+rVV10": -0.98, "rev-vdW-DF2": -0.77, "RPBE-D3": -0.68, "HSE06-D3": -0.81, "ωB97M-V": -0.88}, {"member": "HF", "note": "0.7 per nm²; hydrogen-bonded; counted from a metastable form of the clean slab; the search also met a lower product of a reaction, at -1.23 eV in r²SCAN+rVV10; in r²SCAN+rVV10 its class is unchecked against measurements; in RPA+rSE its class is unchecked against measurements", "RPA+rSE": -0.73, "RPA": -0.63, "r²SCAN+rVV10": -0.86, "rev-vdW-DF2": -0.78, "RPBE-D3": -0.69, "HSE06-D3": -0.8, "ωB97M-V": -0.74}], "agreement": {"margin": 0.05, "all methods": {"on_each_member's_sign": {"agree": 3, "disagree": 0}, "on_each_pair's_order": {"agree": 2, "disagree": 0, "too_close_to_tell": 1}}, "RPA against RPA+rSE": {"on_each_member's_sign": {"agree": 3, "disagree": 0}, "on_each_pair's_order": {"agree": 3, "disagree": 0}, "mean_difference": 0.153, "mean_absolute_difference_as_percent_of_the_mean_size": 16.3, "mean_absolute_difference_in_changes_between_members_as_percent_of_their_mean_size": 22.7}, "r²SCAN+rVV10 against RPA+rSE": {"on_each_member's_sign": {"agree": 3, "disagree": 0}, "on_each_pair's_order": {"agree": 3, "disagree": 0}, "mean_difference": -0.07, "mean_absolute_difference_as_percent_of_the_mean_size": 7.4, "mean_absolute_difference_in_changes_between_members_as_percent_of_their_mean_size": 22.7}, "rev-vdW-DF2 against RPA+rSE": {"on_each_member's_sign": {"agree": 3, "disagree": 0}, "on_each_pair's_order": {"agree": 2, "disagree": 0, "too_close_to_tell": 1}, "mean_difference": 0.08, "mean_absolute_difference_as_percent_of_the_mean_size": 12.0, "mean_absolute_difference_in_changes_between_members_as_percent_of_their_mean_size": 47.7}, "RPBE-D3 against RPA+rSE": {"on_each_member's_sign": {"agree": 3, "disagree": 0}, "on_each_pair's_order": {"agree": 2, "disagree": 0, "too_close_to_tell": 1}, "mean_difference": 0.143, "mean_absolute_difference_as_percent_of_the_mean_size": 15.2, "mean_absolute_difference_in_changes_between_members_as_percent_of_their_mean_size": 47.7}, "HSE06-D3 against RPA+rSE": {"on_each_member's_sign": {"agree": 3, "disagree": 0}, "on_each_pair's_order": {"agree": 2, "disagree": 0, "too_close_to_tell": 1}, "mean_difference": 0.0433, "mean_absolute_difference_as_percent_of_the_mean_size": 9.5, "mean_absolute_difference_in_changes_between_members_as_percent_of_their_mean_size": 43.2}, "ωB97M-V against RPA+rSE": {"on_each_member's_sign": {"agree": 3, "disagree": 0}, "on_each_pair's_order": {"agree": 3, "disagree": 0}, "mean_difference": 0.0233, "mean_absolute_difference_as_percent_of_the_mean_size": 3.2, "mean_absolute_difference_in_changes_between_members_as_percent_of_their_mean_size": 13.6}}}]}